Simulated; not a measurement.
{"formula": "Na3RhH4", "space_group": "Cmcm", "property": "Bader charges", "method": {"name": "r²SCAN, with Bader's analysis of the density", "program": "our DFT code", "known_error": "In our tests on over 100 crystals, our DFT code's and VASP's mean charges of an element differed by 0.01 e in the median, and by about 0.3 e at most, in perchlorates, where our DFT code's match a calculation with all the electrons."}, "notes": ["A Bader charge is not an oxidation state: in a salt it's usually smaller, and in an alloy it also counts how the atoms share the space.", "Our own script averages the atoms' charges, and gives any maximum of the density on a bond between two like atoms of a non-metal or metalloid to those atoms."], "values": {"mean_charges_e": {"Na": 0.82, "Rh": -0.45, "H": -0.5}, "mean_basin_volumes_Å3": {"Na": 10.0, "Rh": 28.4, "H": 12.0}}, "structure": {"cell": {"a": 4.473, "b": 9.761, "c": 9.741}, "sites": [["Na", "4c", 0, 0.0199, 0.25], ["Na", "8f", 0, 0.3338, 0.0765], ["Rh", "4c", 0, 0.7006, 0.25], ["H", "8f", 0, 0.1808, 0.625], ["H", "8f", 0, 0.4258, 0.6346]], "relaxed_in": "r²SCAN", "starting_structure": "a guess, made by putting other elements into another crystal's structure, and relaxing or resizing it with learned potentials"}, "ground_state": {"method": "r²SCAN", "program": "our DFT code", "energy_above_hull_meV_per_atom": 7, "magnetic_order": "none"}, "notes_on_the_results": {"notes": ["The remaining notes are on the crystal's structure and ground state.", "At its size, the gap in r²SCAN is typically 20 to 40% too narrow, by our tests, and can be under half the real one."]}, "run_times": {"this_property": ["Our DFT code, r²SCAN single point with Bader charges (16 atoms, 180 k-points): 7 s on 4 vCPUs (AMD EPYC)."]}}